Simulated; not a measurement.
{"material": "amorphous As₃₉Si₁₄S₂₈.₇Se₁₈.₃", "family": "chalcogenide glasses", "design": {"Ge": 0, "As": 39, "Sb": 0, "Si": 14, "Ga": 0, "chalcogens": {"S": 61, "Se": 39}}, "nominal_atomic_percent": {"As": 39, "Si": 14, "S": 28.67, "Se": 18.33}, "method": "One small cell of this glass, which a learned potential quenched from the melt. r²SCAN-D3 in the DFT code relaxed the atoms without spin, in a cell whose volume the potential had set, and HSE06 was run on the result. A gap lies between a cell's highest filled and lowest empty levels at Γ. The gap without tail states leaves about four orbitals per hundred atoms out of each band. The formation energy is from the elements' crystals, with no correction. The quench is many orders of magnitude faster than any real melt's, and the glass has no hydrogen or pores, so a deposited film may be denser or lighter. This composition may crystallise or unmix when it is really melted. In tests r²SCAN-D3 lowered the potential's resting cells by 20 to 75 meV/atom, so the potential's structures are approximate.", "check_against_measurements": "None of these values has been checked against measurements.", "atoms_in_the_cell": {"As": 30, "S": 22, "Se": 14, "Si": 11}, "shows_crystalline_order": false, "formation_energy_ev_per_atom": -0.214, "r2scan_gap_ev": 1.365, "r2scan_gap_without_tail_states_ev": 2.001, "hse06_gap_ev": 1.828, "hse06_gap_without_tail_states_ev": 2.5, "relaxation": {"converged": true, "steps": 22, "energy_change_ev": -1.859, "largest_force_left_ev_per_angstrom": 0.048}, "structure_from_the_learned_potential": {"cubic_cell_side_angstrom": 13.189, "positions_angstrom": {"As": [[5.59, 7.84, 1.302], [5.156, 5.466, 12.295], [1.18, 1.573, 11.512], [1.625, 3.423, 8.731], [8.22, 0.528, 5.844], [2.632, 3.568, 11.014], [6.052, 5.955, 2.819], [4.271, 3.002, 4.564], [4.74, 0.324, 7.199], [8.844, 5.942, 0.12], [2.938, 5.036, 1.741], [3.505, 6.925, 0.208], [9.82, 5.796, 10.975], [1.519, 0.116, 1.936], [9.719, 3.289, 10.89], [4.912, 2.917, 10.146], [1.622, 0.961, 9.111], [3.718, 6.413, 3.653], [6.881, 7.216, 12.489], [9.04, 2.027, 0.555], [5.24, 4.195, 1.266], [12.4, 1.139, 8.521], [5.712, 2.538, 6.636], [10.175, 12.141, 5.525], [7.097, 0.17, 9.689], [6.884, 12.297, 7.437], [9.963, 4.003, 6.331], [12.491, 12.028, 1.894], [11.092, 0.218, 3.485], [13.043, 10.188, 3.336]], "S": [[9.364, 13.183, 12.748], [12.865, 9.346, 9.616], [1.34, 8.403, 6.389], [9.672, 10.787, 8.671], [2.475, 1.789, 5.191], [0.232, 4.301, 4.852], [5.916, 0.302, 0.644], [5.854, 12.405, 4.041], [0.695, 2.244, 1.993], [2.514, 11.526, 5.06], [7.329, 8.522, 7.608], [2.951, 10.346, 8.332], [7.776, 3.006, 12.132], [10.395, 7.535, 7.565], [12.662, 0.862, 4.984], [9.271, 10.088, 5.182], [4.538, 3.817, 8.112], [3.695, 5.024, 5.415], [7.915, 5.767, 9.721], [3.998, 10.725, 1.994], [4.745, 0.598, 9.546], [12.278, 5.227, 1.62]], "Se": [[7.867, 5.203, 6.255], [4.9, 9.117, 5.316], [2.248, 13.055, 12.767], [11.732, 12.848, 10.324], [11.235, 7.06, 4.264], [12.44, 3.423, 9.332], [12.904, 11.522, 6.997], [11.08, 2.877, 12.796], [0.248, 8.678, 1.585], [9.351, 1.909, 7.447], [6.835, 11.354, 10.982], [7.646, 10.643, 1.346], [9.932, 8.003, 0.789], [9.983, 3.518, 3.948]], "Si": [[8.432, 6.716, 7.87], [4.303, 10.942, 4.099], [11.787, 11.058, 8.917], [7.469, 12.281, 12.964], [0.71, 2.361, 4.134], [5.836, 11.843, 1.999], [2.956, 9.804, 6.255], [0.92, 9.817, 7.946], [9.263, 9.31, 7.191], [11.756, 4.92, 3.664], [11.695, 7.252, 2.034]]}}, "structure_relaxed_by_dft": {"cubic_cell_side_angstrom": 13.189, "positions_angstrom": {"As": [[5.721, 7.728, 0.874], [5.153, 5.153, 12.199], [1.049, 1.175, 11.857], [1.529, 3.47, 9.539], [8.14, 0.631, 5.813], [2.504, 3.229, 11.859], [6.15, 5.854, 2.424], [4.15, 3.214, 5.058], [4.632, 0.456, 7.415], [8.889, 6.003, 13.071], [2.823, 5.183, 1.516], [3.609, 6.923, 12.996], [10.067, 5.489, 10.93], [0.799, 12.657, 1.921], [9.793, 3.029, 11.233], [4.77, 3.058, 10.706], [1.714, 1.01, 9.456], [3.94, 6.511, 3.359], [6.854, 6.933, 12.037], [8.811, 1.741, 0.792], [5.014, 4.014, 1.216], [12.549, 1.003, 8.624], [5.555, 2.783, 7.144], [10.157, 12.362, 5.814], [7.049, 0.011, 9.746], [6.821, 12.391, 7.399], [10.04, 4.178, 5.848], [11.61, 11.907, 1.879], [10.954, 0.344, 3.663], [0.091, 10.391, 2.804]], "S": [[9.118, 13.14, 12.577], [13.002, 9.316, 9.805], [1.538, 8.337, 6.603], [9.742, 10.609, 8.86], [2.183, 2.414, 5.851], [0.178, 4.648, 4.519], [5.683, 0.11, 0.396], [5.555, 12.678, 3.938], [1.785, 2.414, 2.273], [2.447, 11.501, 5.214], [7.509, 8.377, 7.773], [3.035, 10.444, 8.514], [7.76, 3.068, 12.491], [10.612, 7.481, 7.391], [12.852, 0.941, 4.792], [9.4, 10.23, 5.329], [4.272, 3.909, 8.663], [3.865, 5.445, 5.336], [8.456, 5.211, 9.311], [3.938, 10.585, 2.091], [4.761, 0.325, 9.669], [12.315, 5.511, 1.115]], "Se": [[7.966, 5.425, 5.874], [5.029, 9.345, 5.466], [1.815, 12.354, 12.907], [11.745, 12.786, 10.435], [11.292, 7.43, 3.678], [12.226, 3.204, 9.618], [12.944, 11.38, 7.136], [10.949, 2.621, 0.134], [0.2, 9.002, 0.832], [9.609, 2.112, 7.025], [6.893, 11.058, 10.919], [7.576, 10.724, 1.528], [10.015, 8.175, 0.039], [10.045, 3.796, 3.446]], "Si": [[8.68, 6.597, 7.692], [4.2, 11.036, 4.154], [11.824, 10.976, 9.061], [7.341, 12.079, 12.895], [0.893, 2.606, 4.088], [5.659, 11.859, 1.961], [3.067, 9.842, 6.454], [1.04, 9.756, 8.132], [9.403, 9.254, 7.244], [11.828, 5.248, 3.192], [11.725, 7.553, 1.433]]}}, "run_times": ["a learned potential's quench at 0.5 K/ps in LAMMPS, 4 melts to a run, 4 runs (399 to 401 atoms): 6,047 to 6,168 s each on 4 vCPUs (AMD EPYC).", "a learned potential's quench of 6 small cells in LAMMPS (81 atoms): 267 s on 4 vCPUs (AMD EPYC).", "r²SCAN-D3 relaxation, 6 runs (77 to 82 atoms): 57 to 310 s each on 16 vCPUs (AMD EPYC, Intel Xeon).", "r²SCAN-D3 single point, 6 runs (77 to 82 atoms): 11 to 37 s each on 16 vCPUs (AMD EPYC, Intel Xeon).", "HSE06 single point, 6 runs (77 to 82 atoms): 25 to 60 s each on 16 vCPUs (AMD EPYC, Intel Xeon)."]}